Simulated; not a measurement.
{"material": "P-42₁c Pd₄Se(100) on P-4m2 AlGaAs₂(100) [zincblende (110)]", "family": "metals on semiconductors and insulators", "design": {"substrate": "AlGaAs2", "film": "Pd4Se", "fit": 1}, "method": "One abrupt interface between two stoichiometric slabs in vacuum, at 0 K, with the film strained to the substrate. Indices are on the axes of each space group's standard setting. Each crystal was relaxed beforehand in r²SCAN+rVV10 in VASP. The learned potential PET-MAD ranked its faces and endings, and with D3 chose the arrangement, and but for magnetic metals and some other magnets set the film's thinning and inner displacements and each slab's far face, which DFT holds as they are. r²SCAN+rVV10 in our DFT code (PAW, 480 eV, dipole correction) relaxed up to 6 Å on each side of the interface, and the same atoms of each slab alone, for up to three pairs of endings. The values are those of the pair with the highest work of separation less the cost of its two cuts, which is the potential's less what the bare slabs gain in DFT. That pair's bare film is then compared, by its shape, with a table, made once beforehand, of the substrates that this library's calculations relaxed for the same cut of its face. Here the most like of them lies clearly above the lowest in a cell that tiles this one, of those with no more paired anions. So the film is also started from that lowest slab, strained to fit, and relaxed and run in the same way as the search's. It ends 0.25 J/m² lower, so the work of separation, the film's bare levels and the dipole are that film's. Band edges are those of the unstrained bulk crystals in HSE06, plus any spin–orbit shift, lined up by the atoms' potentials in each slab's middle, and followed to the interface along any field there. The spin–orbit shifts of AlGaAs₂ are from r²SCAN in VASP.", "check_against_measurements": {"summary": "The barriers were compared with published measurements on 249 pairs, whatever face was measured and with a pair's two barriers related by its measured gap, and were 0.45 eV off for electrons and 0.53 for holes (root mean square), with the largest misses on wide gaps. Their differences between two substrates under one metal beat predicting none, though for electrons only narrowly without the gaps of over 5 eV, but those between two metals on one substrate didn't: they were 0.44 eV off against 0.38, though 70% of those measured at 0.2 eV or more had the right sign. The works were compared with those of 62 pairs, mostly from liquid drops on ceramics or glass and then raised by 28% (the median by which the solid metals' calculated surface energies exceed their liquids' measured surface tensions), and were 0.76 J/m² too high on average, most of all on nitrides, SiC and diamond, and their differences were worse than predicting none (1.04 against 0.54 J/m²). The dipole is unchecked. Where two metals' barriers were calculated to differ by 0.65 eV or more, the measured difference was typically a third of that, so a ranking of metals is the calculation's, and may not hold in real contacts. The 25 electron barriers that were calculated at 0.6 eV or less, with 1.5 eV or more for holes, were 0.5 eV too low on average. About a fifth of the library was added after this comparison: most of its magnets, ordered alloys and semimetals, every crystal of over 24 atoms, and those with Pr, Nd or a noble gas. Eleven electron barriers with those metals, seven of them Cr's, were then 0.77 eV off, or 0.43 without Cr on BN, which was 2.2 eV too low. Three more were stopped unfinished.", "properties": {"electron barrier": {"bar": "missed, with an error in a change of substrate of 0.63 eV, against a bar of 0.40 and 1.31 for predicting no change", "least_change_taken_as_resolved": "0.65 eV"}, "hole barrier": {"bar": "missed, with an error in a change of substrate of 0.80 eV, against a bar of 0.40 and 1.71 for predicting no change", "least_change_taken_as_resolved": "0.8 eV"}}, "failed": {"a barrier's change between two metals on one substrate": "an error of 0.44 eV, against a bar of 0.40 and 0.38 for predicting no change", "work of separation": "an error in a change of 1.04 J/m², against a bar of 0.45 and 0.54 for predicting no change"}}, "known_limit": "Against measurements of liquid metals on crystals with a gap, this method's works of separation did worse than predicting no change. They are those of ideal, clean faces, and can be many times the measured ones, above all on diamond, SiC and nitrides.", "warnings": ["Under this face, AlGaAs₂'s ordered cell has planes with unlike shares of Ga and Al, where a random alloy's are alike. So its bare levels and the values belong to this ordering and ending, and needn't be the alloy's.", "AlGaAs₂ is a small ordered cell, which stands for a crystal whose mixed atoms are usually disordered. Its gap and band edges may differ from a random one's by a few tenths of an eV.", "Nothing tests how far the two crystals would react in time, or whether this interface could be grown. Other faces, endings or oxygen contents can give very different values."], "caution": "Some of these results are doubtful; see the notes after them.", "substrate": {"formula": "AlGaAs2", "space_group": "P-4m2", "lattice_lengths_A": [3.996, 3.996, 5.672], "face": "(100)", "cells_in_the_ending": 1, "outer_planes_before_relaxing": "AlAs, GaAs at 2.0 Å", "on_the_relaxed_bare_face": "each element's outermost atom lies at a depth of 0.0 Å for As, 0.7 Å for Al and 2.1 Å for Ga", "hse06_gap_eV": 1.75, "r2scan_rvv10_gap_without_spin_orbit_coupling_eV": 1.46, "spin_orbit_coupling_included": true, "bare_ionisation_energy_eV": 5.4, "bare_electron_affinity_eV": 3.65}, "film": {"formula": "Pd4Se", "space_group": "P-42_1c", "lattice_lengths_A": [5.255, 5.255, 5.677], "face": "(100)", "cells_in_the_ending": 1, "outer_planes_before_relaxing": "Pd, Pd₂ at 0.6 Å, Pd at 1.3 Å, Se at 2.0 Å", "on_the_relaxed_bare_face": "each element's outermost atom lies at a depth of 0.0 Å for Pd and 0.5 Å for Se", "note": "The lattice lengths are the unstrained crystal's, and the bare levels the strained film's.", "bare_work_function_eV": 5.05}, "fit": "3 cells of Pd₄Se(100) on 4 of AlGaAs₂(100), with [001] along [001], in 90.7 Å² and 171 atoms; the film is strained by +1.4% and −0.1% in the plane and −0.6% along its normal", "values": {"electron_barrier_eV": 1.06, "hole_barrier_eV": 0.69, "work_of_separation_J_per_m2": 2.25, "shortest_distance_across_A": 2.37, "interface_dipole_eV": 0.34}, "standard_errors": {}, "definitions": {"electron_barrier_eV": "The substrate's conduction edge less the Fermi level.", "hole_barrier_eV": "The Fermi level less the substrate's valence edge.", "work_of_separation_J_per_m2": "The energy to part the interface into two relaxed slabs, with the film still strained.", "shortest_distance_across_A": "The shortest distance between an atom of the substrate and one of the film.", "interface_dipole_eV": "How far joining raises the film's levels against the substrate's, from where a common vacuum level puts them."}, "search": ["the learned potential PET-MAD, with D3's dispersion, relaxed 64 placings of 4 pairs of endings, and has a work of separation of 2.49 J/m² for this one, against its own bare slabs", "AlGaAs₂ ends, before relaxing and in one cell of its face, in AlAs, GaAs at 2.0 Å", "Pd₄Se ends, before relaxing and in one cell of its face, in Pd, Pd₂ at 0.6 Å, Pd at 1.3 Å, Se at 2.0 Å", "AlGaAs₂'s indices are on its ordered cell's axes, and its (100) is the (110) face of its parent zincblende"], "other_endings": ["with AlGaAs₂ ending in GaAs, AlAs at 2.0 Å, the search's own cells rank 0.14 J/m² behind in the same DFT, and that pair was taken no further", "with Pd₄Se ending in Se, Pd at 0.7 Å, Pd₂ at 1.3 Å, Pd at 2.0 Å, the search's own cells rank 1.17 J/m² behind in the same DFT, and that pair was taken no further"], "bonding": "shortest distance across 2.37 Å (Pd–As, the film's atom first); contacts within 1.17 times their covalent radii and 0.7 Å of both atoms' shortest: Pd–As 12.1 per nm² at 2.37–2.87 Å, Pd–Al 16.5 per nm² at 2.39–2.87 Å", "structure": {"cell_A": [[0.0, 5.672, 0.0], [-15.984, 0.0, 0.0], [0.0, 0.0, 50.4]], "symbols": "Ga As Al As Ga As Al As Ga As Al As Ga As Al As Ga As Al As Ga As Al As Ga As Al As Ga As Al As Ga As Al As Ga As Al As Ga As Al As Ga As Al As Ga As Al As Ga As Al As Ga As Al As Ga As Al As Ga As Al As Ga As Al As Ga As Al As Ga As Al As Ga As Al As Ga As Al As Ga As Al As Ga As Al As Se Pd Pd Pd Pd Se Pd Pd Pd Pd Se Pd Pd Pd Pd Se Pd Pd Pd Pd Se Pd Pd Pd Pd Se Pd Pd Pd Pd Se Pd Pd Pd Pd Se Pd Pd Pd Pd Se Pd Pd Pd Pd Se Pd Pd Pd Pd Se Pd Pd Pd Pd Se Pd Pd Pd Pd Se Pd Pd Pd Pd Se Pd Pd Pd Pd Se Pd Pd Pd Pd", "substrate_atoms": 96, "positions_from_the_learned_potential_A": [[-11.99, 5.25, 7.97], [-9.99, 4.08, 7.27], [-9.99, 2.85, 9.4], [-11.99, 1.43, 9.52], [-11.98, 5.65, 11.52], [-9.99, 4.22, 11.48], [-9.99, 2.84, 13.5], [-11.99, 1.42, 13.5], [-11.99, 0.0, 15.5], [-9.99, 4.25, 15.5], [-9.99, 2.84, 17.49], [-11.99, 1.42, 17.49], [-11.99, 0.0, 19.49], [-9.99, 4.25, 19.49], [-9.99, 2.84, 21.49], [-11.99, 1.42, 21.49], [-11.99, 0.0, 23.49], [-9.99, 4.25, 23.49], [-9.99, 2.79, 25.45], [-12.01, 1.44, 25.43], [-11.98, 5.54, 27.28], [-9.99, 4.14, 27.47], [-9.59, 3.39, 29.81], [-12.1, 1.17, 29.32], [-7.99, 5.25, 7.97], [-6.0, 4.08, 7.27], [-5.99, 2.85, 9.4], [-7.99, 1.43, 9.52], [-7.99, 5.65, 11.52], [-5.99, 4.22, 11.48], [-5.99, 2.84, 13.5], [-7.99, 1.42, 13.5], [-7.99, 0.0, 15.5], [-5.99, 4.25, 15.5], [-5.99, 2.84, 17.49], [-7.99, 1.42, 17.49], [-7.99, 0.0, 19.49], [-5.99, 4.25, 19.49], [-5.99, 2.84, 21.49], [-7.99, 1.42, 21.49], [-7.99, 0.0, 23.49], [-5.99, 4.25, 23.49], [-5.94, 2.82, 25.47], [-7.97, 1.45, 25.41], [-7.99, 5.52, 27.23], [-5.97, 4.21, 27.46], [-6.17, 3.18, 29.7], [-7.99, 1.22, 29.24], [-4.0, 5.25, 7.97], [-2.0, 4.08, 7.27], [-2.0, 2.85, 9.4], [-4.0, 1.43, 9.52], [-3.99, 5.65, 11.52], [-2.0, 4.22, 11.48], [-2.0, 2.84, 13.5], [-4.0, 1.42, 13.5], [-4.0, 0.0, 15.5], [-2.0, 4.25, 15.5], [-2.0, 2.84, 17.49], [-4.0, 1.42, 17.49], [-4.0, 0.0, 19.49], [-2.0, 4.25, 19.49], [-2.0, 2.84, 21.49], [-4.0, 1.42, 21.49], [-4.0, 0.0, 23.49], [-2.0, 4.25, 23.49], [-2.0, 2.93, 25.61], [-3.95, 1.43, 25.51], [-3.99, 0.01, 27.52], [-1.97, 4.3, 27.78], [-1.13, 3.59, 30.24], [-4.27, 1.52, 29.49], [-0.0, 5.25, 7.97], [-13.99, 4.08, 7.27], [-13.99, 2.85, 9.4], [-0.0, 1.43, 9.52], [-15.98, 5.65, 11.52], [-13.98, 4.22, 11.48], [-13.99, 2.84, 13.5], [0.0, 1.42, 13.5], [0.0, 0.0, 15.5], [-13.99, 4.25, 15.5], [-13.99, 2.84, 17.49], [0.0, 1.42, 17.49], [0.0, 0.0, 19.49], [-13.99, 4.25, 19.49], [-13.99, 2.84, 21.49], [0.0, 1.42, 21.49], [0.0, 0.0, 23.49], [-13.99, 4.25, 23.49], [-14.02, 2.84, 25.48], [-0.04, 1.47, 25.47], [-0.04, 0.14, 27.5], [-14.05, 4.28, 27.45], [-13.79, 3.12, 29.58], [-15.82, 1.61, 29.51], [-3.62, 0.22, 43.13], [-4.84, 3.95, 42.29], [-5.51, 1.09, 41.87], [-2.89, 2.06, 41.68], [-2.26, 4.95, 41.34], [-0.96, 3.02, 40.53], [-4.75, 4.99, 39.79], [-4.3, 2.18, 39.26], [-1.62, 1.07, 39.11], [-2.14, 3.95, 38.59], [-3.58, 0.23, 37.89], [-5.01, 3.94, 37.22], [-5.54, 1.11, 36.68], [-2.88, 2.18, 36.49], [-2.36, 4.99, 35.9], [-0.9, 3.07, 35.26], [-4.87, 5.01, 34.58], [-4.21, 2.16, 34.03], [-1.59, 1.14, 33.85], [-1.68, 3.93, 32.97], [-3.48, 5.64, 32.75], [-5.26, 3.66, 31.9], [-5.47, 0.8, 31.5], [-2.83, 2.13, 31.3], [-3.2, 4.88, 30.35], [-8.95, 0.22, 43.13], [-10.17, 3.95, 42.29], [-10.84, 1.09, 41.87], [-8.22, 2.06, 41.68], [-7.59, 4.95, 41.34], [-6.28, 3.02, 40.53], [-10.08, 4.99, 39.79], [-9.63, 2.18, 39.26], [-6.94, 1.07, 39.11], [-7.46, 3.95, 38.59], [-8.91, 0.23, 37.89], [-10.34, 3.94, 37.22], [-10.87, 1.11, 36.68], [-8.2, 2.18, 36.49], [-7.65, 5.02, 36.01], [-6.19, 3.04, 35.28], [-10.17, 5.02, 34.67], [-9.61, 2.24, 34.1], [-6.92, 1.15, 33.89], [-7.52, 4.07, 33.46], [-8.98, 0.28, 32.8], [-10.29, 3.91, 32.0], [-10.1, 0.99, 30.6], [-7.78, 2.32, 31.45], [-7.69, 4.97, 30.74], [-14.28, 0.22, 43.13], [-15.5, 3.95, 42.29], [-0.18, 1.09, 41.87], [-13.55, 2.06, 41.68], [-12.92, 4.95, 41.34], [-11.61, 3.02, 40.53], [-15.41, 4.99, 39.79], [-14.96, 2.18, 39.26], [-12.27, 1.07, 39.11], [-12.79, 3.95, 38.59], [-14.23, 0.23, 37.89], [-15.67, 3.94, 37.22], [-0.22, 1.11, 36.68], [-13.53, 2.18, 36.49], [-13.02, 5.02, 36.01], [-11.58, 3.05, 35.31], [-15.42, 5.0, 34.5], [-14.93, 2.14, 34.04], [-12.29, 1.1, 33.95], [-12.83, 4.03, 33.46], [-14.28, 0.27, 32.51], [-15.04, 3.61, 31.68], [-0.61, 0.24, 31.34], [-12.46, 2.25, 31.48], [-12.55, 5.02, 30.89]], "relaxed_positions_A": [[-11.99, 5.25, 7.97], [-9.99, 4.08, 7.27], [-9.99, 2.85, 9.4], [-11.99, 1.43, 9.52], [-11.98, 5.65, 11.52], [-9.99, 4.22, 11.48], [-9.99, 2.84, 13.5], [-11.99, 1.42, 13.5], [-11.99, 0.0, 15.5], [-9.99, 4.25, 15.5], [-9.99, 2.84, 17.49], [-11.99, 1.42, 17.49], [-11.99, 0.0, 19.49], [-9.99, 4.25, 19.49], [-9.99, 2.84, 21.49], [-11.99, 1.42, 21.49], [-11.99, 0.0, 23.49], [-9.99, 4.25, 23.49], [-9.97, 2.8, 25.47], [-11.99, 1.45, 25.43], [-11.97, 5.55, 27.27], [-9.97, 4.17, 27.48], [-9.51, 3.36, 29.8], [-12.08, 1.13, 29.34], [-7.99, 5.25, 7.97], [-6.0, 4.08, 7.27], [-5.99, 2.85, 9.4], [-7.99, 1.43, 9.52], [-7.99, 5.65, 11.52], [-5.99, 4.22, 11.48], [-5.99, 2.84, 13.5], [-7.99, 1.42, 13.5], [-7.99, 0.0, 15.5], [-5.99, 4.25, 15.5], [-5.99, 2.84, 17.49], [-7.99, 1.42, 17.49], [-7.99, 0.0, 19.49], [-5.99, 4.25, 19.49], [-5.99, 2.84, 21.49], [-7.99, 1.42, 21.49], [-7.99, 0.0, 23.49], [-5.99, 4.25, 23.49], [-5.92, 2.81, 25.48], [-7.95, 1.45, 25.41], [-7.96, 5.54, 27.21], [-5.94, 4.23, 27.46], [-6.17, 3.23, 29.72], [-7.98, 1.2, 29.27], [-4.0, 5.25, 7.97], [-2.0, 4.08, 7.27], [-2.0, 2.85, 9.4], [-4.0, 1.43, 9.52], [-3.99, 5.65, 11.52], [-2.0, 4.22, 11.48], [-2.0, 2.84, 13.5], [-4.0, 1.42, 13.5], [-4.0, 0.0, 15.5], [-2.0, 4.25, 15.5], [-2.0, 2.84, 17.49], [-4.0, 1.42, 17.49], [-4.0, 0.0, 19.49], [-2.0, 4.25, 19.49], [-2.0, 2.84, 21.49], [-4.0, 1.42, 21.49], [-4.0, 0.0, 23.49], [-2.0, 4.25, 23.49], [-1.98, 2.93, 25.61], [-3.92, 1.42, 25.51], [-3.96, 0.02, 27.55], [-1.94, 4.31, 27.77], [-1.23, 3.59, 30.22], [-4.32, 1.5, 29.52], [-0.0, 5.25, 7.97], [-13.99, 4.08, 7.27], [-13.99, 2.85, 9.4], [-0.0, 1.43, 9.52], [-15.98, 5.65, 11.52], [-13.98, 4.22, 11.48], [-13.99, 2.84, 13.5], [0.0, 1.42, 13.5], [0.0, 0.0, 15.5], [-13.99, 4.25, 15.5], [-13.99, 2.84, 17.49], [0.0, 1.42, 17.49], [0.0, 0.0, 19.49], [-13.99, 4.25, 19.49], [-13.99, 2.84, 21.49], [0.0, 1.42, 21.49], [0.0, 0.0, 23.49], [-13.99, 4.25, 23.49], [-14.01, 2.84, 25.48], [-0.02, 1.46, 25.47], [-0.0, 0.16, 27.53], [-14.03, 4.28, 27.46], [-13.7, 3.11, 29.58], [-15.8, 1.63, 29.57], [-3.67, 0.21, 43.15], [-4.89, 3.94, 42.31], [-5.56, 1.08, 41.9], [-2.94, 2.06, 41.71], [-2.31, 4.95, 41.36], [-1.0, 3.02, 40.56], [-4.8, 4.99, 39.82], [-4.35, 2.17, 39.28], [-1.66, 1.07, 39.14], [-2.18, 3.94, 38.61], [-3.63, 0.22, 37.91], [-5.06, 3.94, 37.24], [-5.59, 1.1, 36.7], [-2.92, 2.18, 36.51], [-2.36, 4.99, 35.92], [-0.93, 3.06, 35.29], [-4.89, 4.98, 34.65], [-4.24, 2.18, 34.07], [-1.6, 1.16, 33.87], [-1.77, 3.96, 33.02], [-3.51, 5.71, 32.86], [-5.28, 3.65, 31.94], [-5.5, 0.8, 31.58], [-2.87, 2.12, 31.34], [-3.22, 4.97, 30.51], [-9.0, 0.21, 43.15], [-10.22, 3.94, 42.31], [-10.89, 1.08, 41.9], [-8.26, 2.06, 41.71], [-7.64, 4.95, 41.36], [-6.33, 3.02, 40.56], [-10.13, 4.99, 39.82], [-9.68, 2.17, 39.28], [-6.99, 1.07, 39.14], [-7.51, 3.94, 38.61], [-8.95, 0.22, 37.91], [-10.38, 3.94, 37.24], [-10.92, 1.1, 36.7], [-8.25, 2.18, 36.51], [-7.7, 5.01, 36.03], [-6.26, 3.03, 35.32], [-10.2, 5.0, 34.68], [-9.63, 2.24, 34.12], [-6.95, 1.14, 33.94], [-7.55, 4.07, 33.48], [-9.01, 0.28, 32.83], [-10.31, 3.88, 31.99], [-10.09, 0.99, 30.62], [-7.79, 2.3, 31.47], [-7.7, 4.95, 30.76], [-14.33, 0.21, 43.15], [-15.55, 3.94, 42.31], [-0.23, 1.08, 41.9], [-13.59, 2.06, 41.71], [-12.96, 4.95, 41.36], [-11.66, 3.02, 40.56], [-15.45, 4.99, 39.82], [-15.01, 2.17, 39.28], [-12.32, 1.07, 39.14], [-12.84, 3.94, 38.61], [-14.28, 0.22, 37.91], [-15.71, 3.94, 37.24], [-0.26, 1.1, 36.7], [-13.58, 2.18, 36.51], [-13.06, 5.01, 36.03], [-11.63, 3.05, 35.33], [-15.47, 4.97, 34.52], [-14.95, 2.12, 34.05], [-12.33, 1.08, 33.99], [-12.9, 3.99, 33.48], [-14.32, 0.2, 32.55], [-15.08, 3.54, 31.59], [-0.61, 0.22, 31.38], [-12.47, 2.2, 31.51], [-12.58, 5.0, 30.92]], "largest_force_eV_per_A": 0.032}, "notes_on_the_results": {"warnings": ["The joined cell has rearranged, moving an atom of Al in AlGaAs₂ by 1.3 Å, and another search could end elsewhere.", "Alone, the slab of Pd₄Se has rearranged, moving an atom of Pd by 3.1 Å. Its bare levels are that slab's, and the work is measured against it.", "The joined cell is the search's own, and wasn't started again from the lower bare film, so it may not be the lowest. A lower one would have a higher work, and could have another line-up and dipole.", "The comparison with measurements had each search's own bare slabs and joined cell, so it doesn't test a work that is found this way."]}, "run_times": ["structure search with the learned potential PET-MAD and D3 (171 atoms): 468 s on 16 vCPUs (AMD EPYC).", "r²SCAN+rVV10 potentials and edges of a bulk crystal in our DFT code (4 atoms): 7 s on 16 vCPUs (Intel Xeon).", "HSE06 band edges of a bulk crystal in our DFT code (4 atoms): 9 s on 16 vCPUs (AMD EPYC).", "r²SCAN+rVV10 relaxation of a slab in our DFT code, 7 runs (75 to 171 atoms): 68 to 3,932 s each on 16 vCPUs (AMD EPYC, Intel Xeon).", "r²SCAN+rVV10 single point of a slab in our DFT code, 7 runs (75 to 171 atoms): 94 to 1,893 s each on 16 vCPUs (AMD EPYC, Intel Xeon).", "r²SCAN+rVV10 relaxation of the film that starts from the table's slab in our DFT code (75 atoms): 155 s on 16 vCPUs (Intel Xeon).", "r²SCAN+rVV10 single point of the film that starts from the table's slab in our DFT code (75 atoms): 208 s on 16 vCPUs (Intel Xeon).", "HSE06 band edges of AlGaAs₂, at listed points and over the zone, in our DFT code (4 atoms): 11 s on 16 vCPUs (AMD EPYC)."]}